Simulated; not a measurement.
{"material": "I4/mcm Pt₃Ge(112) on Pnma Sb₂S₃(100)", "family": "metals on semiconductors and insulators", "design": {"substrate": "Sb2S3", "film": "Pt3Ge", "fit": 1}, "method": "One abrupt interface between two stoichiometric slabs in vacuum, at 0 K, with the film strained to the substrate. Indices are on the axes of each space group's standard setting. Each crystal was relaxed beforehand in r²SCAN+rVV10 in VASP. The learned potential PET-MAD ranked its faces and endings, and with D3 chose the arrangement, and but for magnetic metals and some other magnets set the film's thinning and inner displacements and each slab's far face, which DFT holds as they are. r²SCAN+rVV10 in our DFT code (PAW, 480 eV, dipole correction) relaxed up to 6 Å on each side of the interface, and the same atoms of each slab alone, for up to three pairs of endings. The values are those of the pair with the highest work of separation less the cost of its two cuts, which is the potential's less what the bare slabs gain in DFT. Band edges are those of the unstrained bulk crystals in HSE06, plus any spin–orbit shift from r²SCAN in VASP, lined up by the atoms' potentials in each slab's middle, and followed to the interface along any field there.", "check_against_measurements": {"summary": "The barriers were compared with published measurements on 249 pairs, whatever face was measured and with a pair's two barriers related by its measured gap, and were 0.45 eV off for electrons and 0.53 for holes (root mean square), with the largest misses on wide gaps. Their differences between two substrates under one metal beat predicting none, though for electrons only narrowly without the gaps of over 5 eV, but those between two metals on one substrate didn't: they were 0.44 eV off against 0.38, though 70% of those measured at 0.2 eV or more had the right sign. The works were compared with those of 62 pairs, mostly from liquid drops on ceramics or glass and then raised by 28% (the median by which the solid metals' calculated surface energies exceed their liquids' measured surface tensions), and were 0.76 J/m² too high on average, most of all on nitrides, SiC and diamond, and their differences were worse than predicting none (1.04 against 0.54 J/m²). The dipole is unchecked. Where two metals' barriers were calculated to differ by 0.65 eV or more, the measured difference was typically a third of that, so a ranking of metals is the calculation's, and may not hold in real contacts. The 25 electron barriers that were calculated at 0.6 eV or less, with 1.5 eV or more for holes, were 0.5 eV too low on average. About a fifth of the library was added after this comparison: most of its magnets, ordered alloys and semimetals, every crystal of over 24 atoms, and those with Pr, Nd or a noble gas. Eleven electron barriers with those metals, seven of them Cr's, were then 0.77 eV off, or 0.43 without Cr on BN, which was 2.2 eV too low. Three more were stopped unfinished.", "properties": {"electron barrier": {"bar": "missed, with an error in a change of substrate of 0.63 eV, against a bar of 0.40 and 1.31 for predicting no change", "least_change_taken_as_resolved": "0.65 eV"}, "hole barrier": {"bar": "missed, with an error in a change of substrate of 0.80 eV, against a bar of 0.40 and 1.71 for predicting no change", "least_change_taken_as_resolved": "0.8 eV"}}, "failed": {"a barrier's change between two metals on one substrate": "an error of 0.44 eV, against a bar of 0.40 and 0.38 for predicting no change", "work of separation": "an error in a change of 1.04 J/m², against a bar of 0.45 and 0.54 for predicting no change"}}, "known_limit": "Against measurements of liquid metals on crystals with a gap, this method's works of separation did worse than predicting no change. They are those of ideal, clean faces, and can be many times the measured ones, above all on diamond, SiC and nitrides.", "warnings": ["Nothing tests how far the two crystals would react in time, or whether this interface could be grown. Other faces, endings or oxygen contents can give very different values."], "caution": "Some of these results are doubtful; see the notes after them.", "substrate": {"formula": "Sb2S3", "space_group": "Pnma", "lattice_lengths_A": [11.443, 3.839, 11.22], "face": "(100)", "cells_in_the_ending": 1, "outer_planes_before_relaxing": "S, SbS at 0.8 Å, SbS at 1.9 Å, SbS at 2.8 Å", "on_the_relaxed_bare_face": "each element's outermost atom lies at a depth of 0.0 Å for S and 0.7 Å for Sb", "hse06_gap_eV": 1.78, "r2scan_rvv10_gap_without_spin_orbit_coupling_eV": 1.47, "spin_orbit_coupling_included": true, "bare_ionisation_energy_eV": 5.78, "bare_electron_affinity_eV": 4.0}, "film": {"formula": "Pt3Ge", "space_group": "I4/mcm", "lattice_lengths_A": [5.519, 5.519, 7.98], "face": "(112)", "cells_in_the_ending": 1, "outer_planes_before_relaxing": "Pt₂, Pt at 1.1 Å, Ge₂ at 1.4 Å, Pt at 1.7 Å (the cut goes through a plane of Pt₄, and leaves it partly filled, with Pt₂)", "on_the_relaxed_bare_face": "each element's outermost atom lies at a depth of 0.0 Å for Pt and 0.7 Å for Ge", "note": "The lattice lengths are the unstrained crystal's, and the bare levels the strained film's.", "bare_work_function_eV": 5.07}, "fit": "2 cells of Pt₃Ge(112) on 2 of Sb₂S₃(100), with [1-10] along [010], in 86.1 Å² and 160 atoms; the film is strained by +0.5% and −1.6% in the plane and +1.6% along its normal", "values": {"electron_barrier_eV": 0.75, "hole_barrier_eV": 1.03, "work_of_separation_J_per_m2": 1.17, "shortest_distance_across_A": 2.3, "interface_dipole_eV": 0.32}, "standard_errors": {}, "definitions": {"electron_barrier_eV": "The substrate's conduction edge less the Fermi level.", "hole_barrier_eV": "The Fermi level less the substrate's valence edge.", "work_of_separation_J_per_m2": "The energy to part the interface into two relaxed slabs, with the film still strained.", "shortest_distance_across_A": "The shortest distance between an atom of the substrate and one of the film.", "interface_dipole_eV": "How far joining raises the film's levels against the substrate's, from where a common vacuum level puts them."}, "search": ["the learned potential PET-MAD, with D3's dispersion, relaxed 48 placings of 3 pairs of endings, and has a work of separation of 1.23 J/m² for this one", "Sb₂S₃ ends, before relaxing and in one cell of its face, in S, SbS at 0.8 Å, SbS at 1.9 Å, SbS at 2.8 Å", "Pt₃Ge ends, before relaxing and in one cell of its face, in Pt₂, Pt at 1.1 Å, Ge₂ at 1.4 Å, Pt at 1.7 Å (the cut goes through a plane of Pt₄, and leaves it partly filled, with Pt₂)"], "other_endings": ["in the same DFT with Pt₃Ge ending in Ge, Pt at 0.3 Å, Pt₄ at 1.4 Å, Pt at 2.5 Å (the cut goes through a plane of Ge₂, and leaves it partly filled, with Ge), which ranks 0.20 J/m² behind: electron barrier 0.93 eV, hole barrier 0.85 eV, dipole +0.24 eV and work of separation 0.95 J/m², with a bare work function of 5.17 eV for Pt₃Ge and Ge–S nearest across (its joined cell's furthest atom, of S, moved 1.31 Å; less sure, for a rearranged joined cell and the start of a reaction or of mixing)", "in the same DFT with Pt₃Ge ending in Ge₂, Pt at 0.3 Å, Pt₄ at 1.4 Å, Pt at 2.5 Å, which ranks 0.76 J/m² behind: electron barrier 0.35 eV, hole barrier 1.44 eV, dipole +0.61 eV and work of separation 0.53 J/m², with a bare work function of 4.96 eV for Pt₃Ge and Pt–S nearest across (its joined cell's furthest atom, of Ge, moved 0.65 Å)"], "bonding": "shortest distance across 2.30 Å (Pt–S, the film's atom first); contacts within 1.17 times their covalent radii and 0.7 Å of both atoms' shortest: Pt–S 4.6 per nm² at 2.30–2.42 Å, Ge–S 1.2 per nm² at 2.32 Å, Pt–Sb 4.6 per nm² at 2.57–2.66 Å", "structure": {"cell_A": [[7.678, 0.0, 0.0], [0.0, 11.22, 0.0], [0.0, 0.0, 50.4]], "symbols": "S Sb S S Sb Sb S S Sb S S Sb S S Sb Sb S S Sb S S Sb S S Sb Sb S S Sb S S Sb S S Sb Sb S S Sb S S Sb S S Sb Sb S S Sb S S Sb S S Sb Sb S S Sb S S Sb S S Sb Sb S S Sb S S Sb S S Sb Sb S S Sb S Pt Pt Pt Ge Ge Pt Pt Pt Pt Pt Pt Ge Ge Pt Pt Pt Pt Pt Pt Ge Ge Pt Pt Pt Pt Pt Pt Ge Ge Pt Pt Pt Pt Pt Pt Ge Ge Pt Pt Pt Pt Pt Pt Ge Ge Pt Pt Pt Pt Pt Pt Ge Ge Pt Pt Pt Pt Pt Pt Ge Ge Pt Pt Pt Pt Pt Pt Ge Ge Pt Pt Pt Pt Pt Pt Ge Ge Pt Pt Pt", "substrate_atoms": 80, "positions_from_the_learned_potential_A": [[0.95, 2.08, 6.7], [2.87, 0.43, 7.39], [2.87, 4.95, 7.44], [0.96, 9.77, 8.52], [0.95, 3.83, 8.63], [2.87, 7.6, 9.38], [2.87, 1.31, 9.66], [0.95, 6.25, 10.41], [0.95, 10.8, 10.76], [2.87, 9.02, 11.43], [0.96, 3.47, 12.43], [2.88, 5.22, 13.09], [2.88, 0.68, 13.36], [0.96, 6.98, 14.21], [0.96, 1.95, 14.45], [2.88, 9.27, 15.11], [2.88, 4.24, 15.35], [0.96, 10.54, 16.2], [0.96, 6.0, 16.47], [2.88, 7.75, 17.12], [0.96, 2.14, 18.15], [2.88, 0.39, 18.81], [2.88, 4.93, 19.08], [0.96, 9.85, 19.93], [0.96, 3.66, 20.17], [2.88, 7.56, 20.83], [2.88, 1.37, 21.07], [0.96, 6.29, 21.92], [0.96, 10.83, 22.19], [2.88, 9.08, 22.85], [1.07, 3.42, 23.87], [2.88, 5.09, 24.51], [2.87, 0.52, 24.93], [0.73, 7.24, 25.95], [0.93, 1.96, 25.86], [2.91, 9.9, 26.69], [2.79, 4.2, 26.86], [0.89, 10.62, 27.81], [0.42, 5.5, 29.61], [2.0, 7.47, 29.0], [4.79, 2.08, 6.7], [6.71, 0.43, 7.39], [6.71, 4.95, 7.44], [4.79, 9.77, 8.52], [4.79, 3.83, 8.63], [6.71, 7.6, 9.38], [6.71, 1.31, 9.66], [4.79, 6.25, 10.41], [4.79, 10.8, 10.76], [6.71, 9.02, 11.43], [4.8, 3.47, 12.43], [6.72, 5.22, 13.09], [6.72, 0.68, 13.36], [4.8, 6.98, 14.21], [4.8, 1.95, 14.45], [6.72, 9.27, 15.11], [6.72, 4.24, 15.35], [4.8, 10.54, 16.2], [4.8, 6.0, 16.47], [6.72, 7.75, 17.12], [4.8, 2.14, 18.15], [6.72, 0.39, 18.81], [6.72, 4.93, 19.08], [4.8, 9.85, 19.93], [4.8, 3.66, 20.17], [6.72, 7.56, 20.83], [6.72, 1.37, 21.07], [4.8, 6.29, 21.92], [4.8, 10.83, 22.19], [6.72, 9.08, 22.85], [4.7, 3.53, 23.81], [6.75, 5.75, 24.74], [6.7, 0.81, 24.77], [4.8, 6.86, 25.84], [4.94, 2.2, 25.87], [6.88, 9.12, 26.55], [6.74, 4.1, 26.68], [4.67, 11.07, 28.06], [4.77, 5.28, 27.94], [6.37, 8.07, 28.7], [4.36, 4.04, 43.7], [3.8, 1.29, 43.56], [6.2, 0.17, 42.77], [6.07, 2.53, 42.97], [2.05, 2.56, 42.54], [2.25, 4.99, 42.42], [0.52, 1.07, 41.21], [4.23, 0.9, 40.97], [7.62, 3.8, 41.51], [4.82, 3.73, 41.04], [2.39, 2.9, 40.04], [2.29, 5.34, 39.93], [6.33, 5.12, 39.67], [6.26, 1.99, 39.49], [4.43, 3.84, 38.31], [0.37, 3.86, 38.33], [3.85, 1.02, 38.34], [0.95, 1.07, 38.31], [6.24, 0.11, 37.14], [6.22, 2.56, 37.02], [2.42, 2.39, 36.79], [2.39, 4.84, 36.67], [0.56, 1.07, 35.41], [4.2, 1.1, 35.47], [0.0, 3.87, 35.5], [4.79, 3.92, 35.56], [2.32, 2.95, 34.3], [2.46, 5.41, 34.19], [6.34, 5.25, 33.94], [6.23, 2.19, 33.74], [4.41, 4.14, 32.88], [0.35, 3.98, 32.58], [3.86, 1.31, 32.69], [1.02, 1.29, 32.2], [6.33, 0.04, 31.65], [6.57, 2.42, 31.21], [2.63, 2.48, 30.81], [2.42, 4.83, 31.07], [4.38, 1.11, 29.99], [4.93, 3.86, 30.21], [4.36, 9.65, 43.7], [3.8, 6.9, 43.56], [6.2, 5.78, 42.77], [6.07, 8.14, 42.97], [2.05, 8.17, 42.54], [2.25, 10.6, 42.42], [0.52, 6.68, 41.21], [4.23, 6.51, 40.97], [7.62, 9.41, 41.51], [4.82, 9.34, 41.04], [2.39, 8.51, 40.04], [2.29, 10.95, 39.93], [6.33, 10.73, 39.67], [6.26, 7.6, 39.49], [4.43, 9.45, 38.31], [0.37, 9.47, 38.33], [3.85, 6.63, 38.34], [0.95, 6.68, 38.31], [6.24, 5.72, 37.14], [6.22, 8.17, 37.02], [2.42, 8.0, 36.79], [2.39, 10.45, 36.67], [0.61, 6.69, 35.49], [4.2, 6.74, 35.54], [7.68, 9.49, 35.47], [4.78, 9.54, 35.52], [2.4, 8.65, 34.35], [2.29, 11.12, 34.05], [6.25, 10.98, 34.11], [6.24, 7.68, 33.9], [4.45, 9.62, 32.76], [0.53, 9.51, 32.56], [3.8, 6.91, 32.72], [0.98, 6.71, 32.63], [6.24, 5.98, 31.41], [6.3, 8.42, 31.51], [2.26, 8.26, 31.15], [2.59, 10.58, 31.03], [4.03, 6.72, 29.99], [4.87, 9.49, 29.87]], "relaxed_positions_A": [[0.95, 2.08, 6.7], [2.87, 0.43, 7.39], [2.87, 4.95, 7.44], [0.96, 9.77, 8.52], [0.95, 3.83, 8.63], [2.87, 7.6, 9.38], [2.87, 1.31, 9.66], [0.95, 6.25, 10.41], [0.95, 10.8, 10.76], [2.87, 9.02, 11.43], [0.96, 3.47, 12.43], [2.88, 5.22, 13.09], [2.88, 0.68, 13.36], [0.96, 6.98, 14.21], [0.96, 1.95, 14.45], [2.88, 9.27, 15.11], [2.88, 4.24, 15.35], [0.96, 10.54, 16.2], [0.96, 6.0, 16.47], [2.88, 7.75, 17.12], [0.96, 2.14, 18.15], [2.88, 0.39, 18.81], [2.88, 4.93, 19.08], [0.96, 9.85, 19.93], [0.96, 3.66, 20.17], [2.88, 7.56, 20.83], [2.88, 1.37, 21.07], [0.96, 6.29, 21.92], [0.96, 10.83, 22.19], [2.88, 9.08, 22.85], [1.05, 3.43, 23.88], [2.89, 5.1, 24.48], [2.86, 0.51, 24.91], [0.72, 7.28, 25.89], [0.92, 1.94, 25.85], [2.91, 9.9, 26.72], [2.78, 4.18, 26.82], [0.85, 10.61, 27.75], [0.44, 5.49, 29.68], [2.04, 7.47, 29.02], [4.79, 2.08, 6.7], [6.71, 0.43, 7.39], [6.71, 4.95, 7.44], [4.79, 9.77, 8.52], [4.79, 3.83, 8.63], [6.71, 7.6, 9.38], [6.71, 1.31, 9.66], [4.79, 6.25, 10.41], [4.79, 10.8, 10.76], [6.71, 9.02, 11.43], [4.8, 3.47, 12.43], [6.72, 5.22, 13.09], [6.72, 0.68, 13.36], [4.8, 6.98, 14.21], [4.8, 1.95, 14.45], [6.72, 9.27, 15.11], [6.72, 4.24, 15.35], [4.8, 10.54, 16.2], [4.8, 6.0, 16.47], [6.72, 7.75, 17.12], [4.8, 2.14, 18.15], [6.72, 0.39, 18.81], [6.72, 4.93, 19.08], [4.8, 9.85, 19.93], [4.8, 3.66, 20.17], [6.72, 7.56, 20.83], [6.72, 1.37, 21.07], [4.8, 6.29, 21.92], [4.8, 10.83, 22.19], [6.72, 9.08, 22.85], [4.69, 3.52, 23.76], [6.74, 5.76, 24.71], [6.69, 0.78, 24.73], [4.79, 6.85, 25.83], [4.92, 2.17, 25.82], [6.83, 9.1, 26.53], [6.75, 4.12, 26.65], [4.65, 11.13, 28.08], [4.75, 5.22, 27.94], [6.32, 8.05, 28.7], [4.38, 4.1, 43.73], [3.82, 1.35, 43.59], [6.22, 0.23, 42.8], [6.1, 2.59, 43.0], [2.08, 2.62, 42.58], [2.27, 5.05, 42.45], [0.54, 1.13, 41.24], [4.26, 0.96, 41.0], [7.65, 3.86, 41.54], [4.85, 3.79, 41.07], [2.42, 2.96, 40.08], [2.31, 5.4, 39.96], [6.35, 5.18, 39.7], [6.29, 2.05, 39.52], [4.45, 3.9, 38.34], [0.4, 3.92, 38.37], [3.87, 1.08, 38.37], [0.97, 1.13, 38.34], [6.27, 0.17, 37.17], [6.25, 2.62, 37.06], [2.45, 2.45, 36.82], [2.42, 4.9, 36.71], [0.59, 1.11, 35.44], [4.25, 1.14, 35.52], [0.05, 3.93, 35.54], [4.8, 3.97, 35.59], [2.36, 2.96, 34.33], [2.45, 5.43, 34.2], [6.33, 5.27, 34.0], [6.26, 2.23, 33.81], [4.44, 4.11, 32.89], [0.36, 3.98, 32.63], [3.9, 1.28, 32.74], [1.01, 1.27, 32.33], [6.32, 0.05, 31.64], [6.56, 2.45, 31.27], [2.61, 2.47, 30.93], [2.44, 4.84, 31.15], [4.35, 1.11, 30.01], [4.92, 3.88, 30.23], [4.38, 9.71, 43.73], [3.82, 6.96, 43.59], [6.22, 5.84, 42.8], [6.1, 8.2, 43.0], [2.08, 8.23, 42.58], [2.27, 10.66, 42.45], [0.54, 6.74, 41.24], [4.26, 6.57, 41.0], [7.65, 9.47, 41.54], [4.85, 9.4, 41.07], [2.42, 8.57, 40.08], [2.31, 11.01, 39.96], [6.35, 10.79, 39.7], [6.29, 7.66, 39.52], [4.45, 9.51, 38.34], [0.4, 9.53, 38.37], [3.87, 6.69, 38.37], [0.97, 6.74, 38.34], [6.27, 5.78, 37.17], [6.25, 8.23, 37.06], [2.45, 8.06, 36.82], [2.42, 10.51, 36.71], [0.64, 6.75, 35.53], [4.21, 6.77, 35.55], [7.71, 9.57, 35.49], [4.79, 9.57, 35.55], [2.4, 8.63, 34.35], [2.34, 11.12, 34.15], [6.25, 11.01, 34.11], [6.27, 7.71, 33.96], [4.46, 9.61, 32.8], [0.52, 9.53, 32.58], [3.85, 6.89, 32.73], [0.96, 6.75, 32.64], [6.25, 5.96, 31.45], [6.3, 8.42, 31.55], [2.31, 8.26, 31.18], [2.6, 10.59, 31.07], [4.08, 6.67, 29.98], [4.92, 9.52, 29.87]], "largest_force_eV_per_A": 0.02}, "notes_on_the_results": {"warnings": ["The joined cell has rearranged, moving an atom of Sb in Sb₂S₃ by 1.9 Å, and another search could end elsewhere.", "The crystals have begun to react or mix, and the values include that. These atoms have lost at least half of their shortest bonds to their own crystal, and are bonded to the other: 1 Sb of Sb₂S₃ (from S to Pt) and 1 S of Sb₂S₃ (from Sb to Ge)."]}, "run_times": ["structure search with the learned potential PET-MAD and D3 (160 atoms): 454 s on 16 vCPUs (AMD EPYC).", "r²SCAN+rVV10 potentials and edges of a bulk crystal in our DFT code (20 atoms): 6 s on 16 vCPUs (AMD EPYC).", "HSE06 band edges of a bulk crystal in our DFT code (20 atoms): 18 s on 16 vCPUs (AMD EPYC).", "r²SCAN+rVV10 relaxation of a slab in our DFT code, 7 runs (80 to 160 atoms): 79 to 989 s each on 16 vCPUs (AMD EPYC, Intel Xeon).", "r²SCAN+rVV10 single point of a slab in our DFT code, 3 runs (160 atoms): 251 to 557 s each on 60 vCPUs (AMD EPYC, Intel Xeon).", "r²SCAN+rVV10 single point of a slab in our DFT code, 4 runs (80 atoms): 122 to 220 s each on 16 vCPUs (AMD EPYC, Intel Xeon)."]}